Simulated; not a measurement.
{"formula": "BaHfCl6", "space_group": "C2/c", "property": "orbital make-up of the electronic states", "method": {"name": "r²SCAN+rVV10, with Löwdin's projections of the states", "program": "our DFT code", "known_error": "In our tests on 61 crystals, our DFT code and VASP agreed within 0.05 eV on a centre and 1 point on a share nine times in ten, but another choice of orbitals often changes a share by 10 to 60% of itself, and typically moves a centre by 0.1 eV, or by 0.3 for an early metal's d and 0.7 for a metal's p."}, "notes": ["Our DFT code projects the states on free atoms' orbitals, made orthogonal by Löwdin's method, and our own script averages over energy, so counts and shares are approximate.", "A shell's centre is the mean energy of the middle 80% of its filled states, over all its element's atoms, and its marks are the means around their 10% and 90% points. Its count includes its share of the bonds, so a formally empty shell has one too.", "Energies are from the valence-band top, and states are counted down to −17 eV. A shell may have gaps between its marks, so its centre is a mean and needn't be a level. Weight in a distant band can pull a mark far out, and the centre too.", "The shares of the highest filled and the lowest empty state are means over any states that are degenerate with them. Those within 0.3 eV can differ, since a flatter band nearby can outweigh that state.", "The rest of the states lies in shells that aren't named, such as most elements' outer s, or in no orbital, as between the atoms. Most metals' empty p shells aren't projected on, so their neighbours' counts and shares take in part of that weight.", "The empty d shell of Ba is projected on for the shares, and not for the counts.", "The d shell of Ba is wide enough to take in part of the neighbours' states, so its weight in the filled states can be too high.", "These states are calculated without spin–orbit coupling, which would split Ba 5p and Hf 5d.", "The remaining notes are on the crystal's structure and ground state.", "The gap of a halide in r²SCAN+rVV10 is typically 25 to 35% too narrow, by our tests."], "values": {"filled_shells": {"Ba 5p": {"electrons_per_atom": 6.0, "centre_eV": -10.77, "lower_mark_eV": -11.0, "upper_mark_eV": -10.7}, "Hf 5d": {"electrons_per_atom": 2.4, "centre_eV": null, "lower_mark_eV": null, "upper_mark_eV": -1.7}, "Cl 3p": {"electrons_per_atom": 5.5, "centre_eV": -1.47, "lower_mark_eV": -2.8, "upper_mark_eV": -0.3}}, "shares_within_0.3_eV_of_the_valence_band_top_percent": {"Cl 3p": 98, "Hf 5d": 1, "Ba 5d": 1, "the rest": 1}, "shares_within_0.3_eV_of_the_conduction_band_bottom_percent": {"Hf 5d": 74, "Cl 3p": 16, "Ba 5d": 4, "the rest": 7}, "shares_of_the_highest_filled_state_percent": {"Cl 3p": 99, "Hf 5d": 1}, "shares_of_the_lowest_empty_state_percent": {"Hf 5d": 75, "Cl 3p": 12, "Ba 5d": 3, "the rest": 10}}, "structure": {"cell": {"a": 9.969, "b": 8.488, "c": 10.71, "beta": 92.08}, "sites": [["Ba", "4e", 0, 0.5247, 0.25], ["Hf", "4c", 0.25, 0.25, 0], ["Cl", "8f", 0.028, 0.1754, 0.9199], ["Cl", "8f", 0.1836, 0.2149, 0.2176], ["Cl", "8f", 0.18, 0.4723, 0.5015]], "relaxed_in": "r²SCAN+rVV10", "starting_structure": "a guess, made by putting other elements into another crystal's structure, and relaxing or resizing it with learned potentials"}, "ground_state": {"method": "r²SCAN+rVV10", "program": "our DFT code", "energy_above_hull_meV_per_atom": 0, "magnetic_order": "none"}, "notes_on_the_results": {"notes": ["Part of Hf 5d lies far down, among the s bands, which pull its lower mark down to −13.7 eV, and can pull its centre too, which comes out at −3.65 eV, so neither is given as a value.", "The highest energy at which Ba 5p holds most of the states is −10.58 eV, and the next band begins 6.95 eV above that."]}, "run_times": {"this_property": ["Our DFT code, r²SCAN+rVV10 single point with density of states, 2 runs (16 atoms, 48 k-points, 486-point k-mesh for the density of states): 59 to 69 s each on 16 vCPUs (Intel Xeon).", "Of these, the runs added for the analysis of the shells (methods run: r²SCAN+rVV10) used 18 vCPU-minutes.", "Of these, the runs added for the analysis of the band edges (methods run: r²SCAN+rVV10) used 16 vCPU-minutes.", "A calculation may also rest on runs that weren't added for it."]}}